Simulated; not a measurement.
{"formula": "Sr2TaN3", "space_group": "Cmc2_1", "property": "phonon spectrum", "method": {"name": "harmonic phonons by finite displacements in r²SCAN", "program": "Our DFT code for the forces and phonopy 4.13 for the interpolation, with our own scripts for the force constants and sums", "known_error": "In our tests of r²SCAN, 11 of 136 crystals with a measured structure had an imaginary mode, and in 7 crystals whose lowest mode was at 20i to 73i cm⁻¹, VASP's lay within 9 cm⁻¹ of it."}, "notes": ["The LO–TO splitting is from Born charges and ε∞ found by perturbation theory in our DFT code with r²SCAN.", "The optical frequencies at Γ are without the shift of the longitudinal modes.", "The zone's boundary is listed only where a wave doubles the cell.", "A negative frequency is an imaginary one.", "Wavevectors q are in the reciprocal axes of the conventional cell.", "The values leave out spin–orbit coupling.", "The remaining notes are on the crystal's structure and ground state.", "The gap in r²SCAN is typically 20 to 30% too narrow, by our tests."], "caution": "Some of these results are doubtful; see the notes after them.", "values": {"has_imaginary_modes": true, "most_imaginary_frequency_cm-1": -15, "most_imaginary_at": "q = (0, 2/3, 0)", "highest_frequency_cm-1": 888, "optical_frequencies_at_gamma_cm-1": [102, 105, 125, 129, 132, 133, 135, 154, 155, 162, 166, 178, 187, 189, 192, 242, 269, 296, 338, 341, 348, 386, 397, 403, 412, 482, 548, 656, 657, 663, 692, 800, 885], "highest_longitudinal_frequency_at_gamma_cm-1": 887, "frequencies_at_zone_boundary_cm-1": {"q = (1, 0, 0)": [21, 54, 66, 87, 100, 101, 121, 130, 136, 142, 158, 159, 159, 163, 165, 171, 190, 192, 248, 268, 304, 307, 315, 326, 402, 412, 416, 448, 486, 551, 657, 666, 692, 762, 811, 885], "q = (1/2, 1/2, 0)": [40, 70, 73, 79, 89, 105, 108, 130, 140, 140, 145, 152, 158, 162, 177, 179, 185, 193, 231, 273, 310, 319, 319, 341, 400, 410, 417, 431, 491, 551, 648, 692, 711, 724, 811, 888], "q = (0, 0, 1/2)": [71, 71, 77, 77, 85, 85, 104, 104, 131, 131, 161, 161, 163, 163, 182, 182, 200, 200, 248, 248, 346, 346, 370, 370, 395, 395, 414, 414, 528, 528, 649, 649, 696, 696, 864, 864], "q = (1/2, 1/2, 1/2)": [78, 78, 86, 86, 101, 101, 108, 108, 117, 117, 128, 128, 162, 162, 185, 185, 199, 199, 275, 275, 311, 311, 337, 337, 406, 406, 440, 440, 528, 528, 670, 670, 681, 681, 865, 865], "q = (1, 0, 1/2)": [86, 86, 90, 90, 96, 96, 107, 107, 117, 117, 124, 124, 165, 165, 178, 178, 198, 198, 270, 270, 323, 323, 326, 326, 418, 418, 424, 424, 530, 530, 666, 666, 695, 695, 865, 865]}, "dispersion_cm-1": {"(ζ, 0, 0)": {"ζ = 0": [0, 0, 0, 102, 105, 126, 129, 132, 133, 135, 154, 161, 162, 166, 178, 187, 192, 200, 242, 274, 296, 341, 348, 348, 386, 397, 403, 421, 482, 548, 657, 663, 692, 778, 800, 885], "ζ = 1/2*": [27, 39, 65, 87, 104, 115, 121, 123, 132, 139, 155, 158, 162, 164, 175, 184, 192, 193, 254, 260, 303, 320, 325, 337, 396, 407, 416, 434, 483, 548, 655, 667, 692, 770, 807, 885], "ζ = 1": [21, 54, 66, 87, 100, 101, 121, 130, 136, 142, 158, 159, 159, 163, 165, 171, 190, 192, 248, 268, 304, 307, 315, 326, 402, 412, 416, 448, 486, 551, 657, 666, 692, 762, 811, 885]}, "(0, ζ, 0)": {"ζ = 0": [0, 0, 0, 102, 105, 125, 129, 133, 135, 136, 155, 155, 162, 172, 178, 187, 189, 202, 242, 269, 296, 338, 342, 348, 397, 402, 403, 412, 482, 562, 656, 657, 692, 765, 800, 887], "ζ = 1/2*": [37, 40, 71, 95, 96, 99, 114, 129, 138, 148, 150, 153, 156, 169, 170, 177, 181, 193, 229, 275, 311, 313, 329, 333, 407, 410, 414, 427, 491, 553, 648, 691, 710, 723, 812, 888], "ζ = 2/3": [-15, 57, 75, 80, 92, 97, 122, 134, 141, 147, 149, 155, 156, 166, 173, 177, 183, 187, 234, 271, 307, 315, 324, 326, 406, 412, 424, 425, 491, 552, 651, 692, 699, 736, 812, 887], "ζ = 1": [21, 54, 66, 87, 100, 101, 121, 130, 136, 142, 158, 159, 159, 163, 165, 171, 190, 192, 248, 268, 304, 307, 315, 326, 402, 412, 416, 448, 486, 551, 657, 666, 692, 762, 811, 885]}, "(0, 0, ζ)": {"ζ = 0": [0, 0, 0, 102, 107, 125, 129, 132, 135, 154, 155, 158, 162, 166, 180, 188, 189, 192, 242, 269, 336, 338, 341, 348, 386, 397, 403, 412, 498, 548, 656, 657, 663, 774, 811, 885], "ζ = 1/4*": [43, 45, 64, 87, 97, 99, 113, 121, 134, 142, 142, 168, 171, 174, 180, 185, 193, 194, 244, 258, 339, 345, 358, 359, 389, 401, 405, 411, 509, 542, 653, 653, 670, 738, 838, 880], "ζ = 1/2": [71, 71, 77, 77, 85, 85, 104, 104, 131, 131, 161, 161, 163, 163, 182, 182, 200, 200, 248, 248, 346, 346, 370, 370, 395, 395, 414, 414, 528, 528, 649, 649, 696, 696, 864, 864]}}, "density_of_states": {"bin_width_cm-1": 50, "percent_of_modes": [2, 12, 18, 17, 2, 4, 11, 1, 10, 1, 4, 1, 1, 8, 2, 0, 2, 4], "percent_imaginary": "<0.1"}, "mean_frequency_cm-1": null, "zero_point_energy_meV_per_atom": null, "vibrational_entropy_J_per_K_mol_atoms": null, "isochoric_heat_capacity_J_per_K_mol_atoms": null}, "structure": {"cell": {"a": 11.783, "b": 6.869, "c": 5.579}, "sites": [["Sr", "8b", 0.1612, 0.1703, 0], ["Ta", "4a", 0, 0.345, 0.4732], ["N", "4a", 0, 0.3933, 0.1271], ["N", "8b", 0.1366, 0.198, 0.5318]], "relaxed_in": "r²SCAN", "starting_structure": "a guess, made by putting other elements into another crystal's structure, and relaxing or resizing it with learned potentials"}, "ground_state": {"method": "r²SCAN", "program": "our DFT code", "energy_above_hull_meV_per_atom": 0, "magnetic_order": "none"}, "notes_on_the_results": {"notes": ["The force constants are from frozen waves at 6 distinct wavevectors, on a superlattice that is at least 11 Å across. One more wave was calculated, where the interpolation was imaginary.", "There are imaginary modes at 1 of the 7 wavevectors that were calculated. The lowest calculated mode is 15i cm⁻¹ at q = (0, 2/3, 0). It has 75% of its kinetic energy on Sr and 16% on N. So the crystal would probably distort at 0 K, unless zero-point motion prevents it. Heat can make such a structure stable, which harmonic phonons can't show.", "The sums over the modes don't count as values, since they need every mode to be real. With every imaginary mode taken as a real one of the same size, the sums over the zone give a mean frequency of 315 cm⁻¹, a zero-point energy of 58.5 meV per atom, and at 298 K an entropy of 24.7 and a heat capacity of 19.9 J/(K·mol of atoms). The lowest gap in the spectrum runs from 207 to 229 cm⁻¹.", "The dispersion's lines are in the reciprocal axes of the conventional cell, and run from Γ up to the wave that doubles the primitive cell. A point with * is interpolated, which is least sure for the lowest branches, and can make a real mode imaginary. At ζ = 0 the longitudinal modes have their shift for that direction. Here the interpolation may well make the lowest modes too soft."]}, "run_times": {"this_property": ["Our DFT code, r²SCAN single point, 24 runs (12 atoms): from 12 s (72 k-points) to 20 s (64 k-points) on 4 vCPUs (AMD EPYC), summing to 7.0 min.", "Our DFT code, r²SCAN single point, 87 runs: from 9 s (24 atoms, 32 k-points) to 23 s (36 atoms, 24 k-points) on 16 vCPUs (AMD EPYC), summing to 20 min.", "Our DFT code, r²SCAN DFPT permittivity and Born charges with their ground state (12 atoms, 72 k-points, further k-points of its own for the field's response): 15 s on 16 vCPUs (AMD EPYC).", "phonopy, phonon spectrum and thermal properties from given force constants (12 atoms): 3 s on 4 vCPUs (AMD EPYC).", "phonopy, phonon density of states from given force constants (12 atoms): 3 s on 4 vCPUs (AMD EPYC).", "phonopy, phonon dispersion from given force constants (12 atoms): 2 s on 4 vCPUs (AMD EPYC).", "Together these used 5.8 vCPU-hours."]}}